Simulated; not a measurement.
{"formula": "LuTc4Ge2", "space_group": "Cmmm", "property": "orbital make-up of the electronic states", "method": {"name": "r²SCAN, with Löwdin's projections of the states", "program": "our DFT code", "known_error": "In our tests on 61 crystals, our DFT code and VASP agreed within 0.05 eV on a centre and 1 point on a share nine times in ten, but another choice of orbitals often changes a share by 10 to 60% of itself, and typically moves a centre by 0.1 eV, or by 0.3 for an early metal's d and 0.7 for a metal's p."}, "notes": ["Our DFT code projects the states on free atoms' orbitals, made orthogonal by Löwdin's method, and our own script averages over energy, so counts and shares are approximate.", "A shell's centre is the mean energy of the middle 80% of its filled states, over all its element's atoms, and its marks are the means around their 10% and 90% points. Its count includes its share of the bonds, so a formally empty shell has one too.", "Energies are from the Fermi level, and states are counted down to −12 eV, or −17 for Lu 5d, Ge 4s and Ge 4p. A shell may have gaps between its marks, so its centre is a mean and needn't be a level. Weight in a distant band can pull a mark far out, and the centre too.", "Densities of states are of both spins, and are converged to about 5%, except beside narrow peaks and in dips. Those at the Fermi level are averaged over about 0.1 eV, so beside a steep edge they take in its tail.", "The rest of the states lies in shells that aren't named, such as most elements' outer s, or in no orbital, as between the atoms. Most metals' empty p shells aren't projected on, so their neighbours' counts and shares take in part of that weight.", "The d shell of Lu is wide enough to take in part of the neighbours' states, so its weight in the filled states and at the Fermi level can be too high.", "r²SCAN puts Lu's filled 4f levels too high, so their centre is too shallow.", "These states are calculated without spin–orbit coupling, which would split Lu 4f."], "structure": {"cell": {"a": 4.1, "b": 14.083, "c": 4.065}, "sites": [["Lu", "2a", 0, 0, 0], ["Tc", "4i", 0, 0.3019, 0], ["Tc", "4j", 0, 0.1935, 0.5], ["Ge", "4j", 0, 0.4135, 0.5]], "relaxed_in": "r²SCAN", "starting_structure": "a guess, made by putting other elements into another crystal's structure, and relaxing or resizing it with learned potentials"}, "values": {"filled_shells": {"Lu 5d": {"electrons_per_atom": 2.1, "centre_eV": -2.66, "lower_mark_eV": -8.3, "upper_mark_eV": -0.5}, "Lu 4f": {"electrons_per_atom": 14.0, "centre_eV": -5.27, "lower_mark_eV": -5.3, "upper_mark_eV": -5.2}, "Tc 4d": {"electrons_per_atom": 6.1, "centre_eV": -2.62, "lower_mark_eV": -4.9, "upper_mark_eV": -0.7}, "Ge 4s": {"electrons_per_atom": 1.3, "centre_eV": -9.35, "lower_mark_eV": -11.0, "upper_mark_eV": -4.5}, "Ge 4p": {"electrons_per_atom": 3.0, "centre_eV": -3.48, "lower_mark_eV": -6.4, "upper_mark_eV": -0.9}}, "states_at_the_fermi_level_per_eV_per_atom": 0.75, "mean_states_per_eV_per_atom_in_ranges_from_the_fermi_level": {"−1.5 to 0 eV": 0.95, "−0.3 to 0 eV": 0.75, "0 to 0.3 eV": 0.64, "0 to 1.5 eV": 0.39}, "shares_at_the_fermi_level_percent": {"Tc 4d": 69, "Ge 4p": 12, "Lu 5d": 8, "Ge 4s": 1, "the rest": 10}, "states_at_the_fermi_level_per_eV_per_atom_of_its_element": {"Lu 5d": 0.43, "Lu 4f": 0.003, "Tc 4d": 0.9, "Ge 4s": 0.025, "Ge 4p": 0.32}}, "ground_state": {"method": "r²SCAN", "program": "our DFT code", "energy_above_hull_meV_per_atom": 0, "magnetic_order": "none"}, "notes_on_the_results": {"notes": ["Within 1.5 eV of the Fermi level the density of states, per eV and atom and averaged over about 0.1 eV, is highest (1.65) at −1.40 eV. It stays above half of that from −2.58 to −0.88 eV, which reaches beyond those 1.5 eV. Within 1.5 eV of the Fermi level it is lowest (0.25) at +0.95 eV."]}, "run_times": {"this_property": ["Our DFT code, r²SCAN single point with density of states (7 atoms, 9×9×9 k-mesh, 4,624-point k-mesh for the density of states): 66 s on 16 vCPUs (Intel Xeon)."]}}